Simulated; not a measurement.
{"formula": "La4In3Si", "space_group": "Pmm2", "property": "orbital make-up of the electronic states", "method": {"name": "r²SCAN, with Löwdin's projections of the states", "program": "our DFT code", "known_error": "In our tests on 61 crystals, our DFT code and VASP agreed within 0.05 eV on a centre and 1 point on a share nine times in ten, but another choice of orbitals often changes a share by 10 to 60% of itself, and typically moves a centre by 0.1 eV, or by 0.3 for an early metal's d and 0.7 for a metal's p."}, "notes": ["Our DFT code projects the states on free atoms' orbitals, made orthogonal by Löwdin's method, and our own script averages over energy, so counts and shares are approximate.", "A shell's centre is the mean energy of the middle 80% of its filled states, over all its element's atoms, and its marks are the means around their 10% and 90% points. Its count includes its share of the bonds, so a formally empty shell has one too.", "Energies are from the Fermi level, and states are counted down to −12 eV, or −17 for La 5d, In 5s, In 5p and Si 3p. A shell may have gaps between its marks, so its centre is a mean and needn't be a level. Weight in a distant band can pull a mark far out, and the centre too.", "Densities of states are of both spins, and are converged to about 5%, except beside narrow peaks and in dips. Those at the Fermi level are averaged over about 0.1 eV, so beside a steep edge they take in its tail.", "The rest of the states lies in shells that aren't named, such as most elements' outer s, or in no orbital, as between the atoms. Most metals' empty p shells aren't projected on, so their neighbours' counts and shares take in part of that weight.", "The d shell of La is wide enough to take in part of the neighbours' states, so its weight in the filled states and at the Fermi level can be too high.", "The f shell of La is empty in the free atom, so its count is mixed in from other states, and its weight in the filled states and at the Fermi level depends much on the projection.", "These states are calculated without spin–orbit coupling, which would split In 5p.", "The remaining notes are on the crystal's structure and ground state.", "r²SCAN can give a metal moments that are too large, or that the real one lacks, and can choose the wrong order."], "caution": "The crystal's structure or ground state is in some doubt; see the notes after the results.", "values": {"filled_shells": {"La 5d": {"electrons_per_atom": 2.0, "centre_eV": -1.4, "lower_mark_eV": -5.1, "upper_mark_eV": -0.2}, "La 4f": {"electrons_per_atom": 0.1, "centre_eV": -1.03, "lower_mark_eV": -3.5, "upper_mark_eV": -0.2}, "In 5s": {"electrons_per_atom": 1.1, "centre_eV": -5.27, "lower_mark_eV": -7.2, "upper_mark_eV": -2.9}, "In 5p": {"electrons_per_atom": 2.2, "centre_eV": -1.45, "lower_mark_eV": -4.8, "upper_mark_eV": -0.3}, "Si 3p": {"electrons_per_atom": 3.0, "centre_eV": -1.93, "lower_mark_eV": -4.3, "upper_mark_eV": -0.9}}, "states_at_the_fermi_level_per_eV_per_atom": 0.51, "mean_states_per_eV_per_atom_in_ranges_from_the_fermi_level": {"−1.5 to 0 eV": 0.92, "−0.3 to 0 eV": 0.75, "0 to 0.3 eV": 0.65, "0 to 1.5 eV": 0.79}, "shares_at_the_fermi_level_percent": {"La 5d": 66, "In 5p": 20, "La 4f": 5, "Si 3p": 3, "In 5s": 1, "the rest": 5}, "states_at_the_fermi_level_per_eV_per_atom_of_its_element": {"La 5d": 0.67, "La 4f": 0.052, "In 5s": 0.01, "In 5p": 0.27, "Si 3p": 0.11}}, "structure": {"cell": {"a": 4.436, "b": 4.756, "c": 11.907}, "sites": [["La", "1a", 0, 0, 0], ["La", "1b", 0, 0.5, 0.4974], ["La", "1c", 0.5, 0, 0.268], ["La", "1d", 0.5, 0.5, 0.7888], ["In", "1a", 0, 0, 0.716], ["In", "1b", 0, 0.5, 0.2061], ["In", "1c", 0.5, 0, 0.559], ["Si", "1d", 0.5, 0.5, 0.063]], "relaxed_in": "r²SCAN", "starting_structure": "a guess, made by putting other elements into a known structure and scaling its cell"}, "ground_state": {"method": "r²SCAN", "program": "our DFT code", "energy_above_hull_meV_per_atom": 34, "magnetic_order": "antiferromagnetic", "kind_of_order_is_decided_in_this_method": false}, "notes_on_the_results": {"notes": ["Within 1.5 eV of the Fermi level the density of states, per eV and atom and averaged over about 0.1 eV, is highest (1.32) at the upper end of that range. Within 1.5 eV of the Fermi level it is lowest (0.51) at the Fermi level.", "The remaining notes are on the crystal's structure and ground state.", "The magnetic order is undecided, since the lowest states are too close to rank with confidence."]}, "run_times": {"this_property": ["Our DFT code, r²SCAN single point with density of states (16 atoms, 192 k-points, 630-point k-mesh for the density of states, spin-polarised): 10 min on 16 vCPUs (AMD EPYC).", "Our DFT code, r²SCAN single point with density of states (16 atoms, 396 k-points, 630-point k-mesh for the density of states, spin-polarised): 9.3 min on 32 vCPUs (AMD EPYC).", "Together these used 7.6 vCPU-hours."]}}